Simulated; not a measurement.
{"material": "Cmce CoGe₂(110) on F-43m CdS(100)", "family": "metals on semiconductors and insulators", "design": {"substrate": "CdS F-43m", "film": "CoGe2", "fit": 1}, "method": "One abrupt interface between two stoichiometric slabs in vacuum, at 0 K, with the film strained to the substrate. Indices are on the axes of each space group's standard setting. Each crystal was relaxed beforehand in r²SCAN+rVV10 in VASP. The learned potential PET-MAD ranked its faces and endings, and with D3 chose the arrangement, and but for magnetic metals and some other magnets set the film's thinning and inner displacements and each slab's far face, which DFT holds as they are. r²SCAN+rVV10 in our DFT code (PAW, 480 eV, dipole correction) relaxed up to 6 Å on each side of the interface, and the same atoms of each slab alone, for up to three pairs of endings. The values are those of the pair with the highest work of separation less the cost of its two cuts, which is the potential's less what the bare slabs gain in DFT. Band edges are those of the unstrained bulk crystals in HSE06, plus any spin–orbit shift from r²SCAN in VASP, lined up by the atoms' potentials in each slab's middle, and followed to the interface along any field there.", "check_against_measurements": {"summary": "The barriers were compared with published measurements on 249 pairs, whatever face was measured and with a pair's two barriers related by its measured gap, and were 0.45 eV off for electrons and 0.53 for holes (root mean square), with the largest misses on wide gaps. Their differences between two substrates under one metal beat predicting none, though for electrons only narrowly without the gaps of over 5 eV, but those between two metals on one substrate didn't: they were 0.44 eV off against 0.38, though 70% of those measured at 0.2 eV or more had the right sign. The works were compared with those of 62 pairs, mostly from liquid drops on ceramics or glass and then raised by 28% (the median by which the solid metals' calculated surface energies exceed their liquids' measured surface tensions), and were 0.76 J/m² too high on average, most of all on nitrides, SiC and diamond, and their differences were worse than predicting none (1.04 against 0.54 J/m²). The dipole is unchecked. Where two metals' barriers were calculated to differ by 0.65 eV or more, the measured difference was typically a third of that, so a ranking of metals is the calculation's, and may not hold in real contacts. The 25 electron barriers that were calculated at 0.6 eV or less, with 1.5 eV or more for holes, were 0.5 eV too low on average. About a fifth of the library was added after this comparison: most of its magnets, ordered alloys and semimetals, every crystal of over 24 atoms, and those with Pr, Nd or a noble gas. Eleven electron barriers with those metals, seven of them Cr's, were then 0.77 eV off, or 0.43 without Cr on BN, which was 2.2 eV too low. Three more were stopped unfinished.", "properties": {"electron barrier": {"bar": "missed, with an error in a change of substrate of 0.63 eV, against a bar of 0.40 and 1.31 for predicting no change", "least_change_taken_as_resolved": "0.65 eV"}, "hole barrier": {"bar": "missed, with an error in a change of substrate of 0.80 eV, against a bar of 0.40 and 1.71 for predicting no change", "least_change_taken_as_resolved": "0.8 eV"}}, "failed": {"a barrier's change between two metals on one substrate": "an error of 0.44 eV, against a bar of 0.40 and 0.38 for predicting no change", "work of separation": "an error in a change of 1.04 J/m², against a bar of 0.45 and 0.54 for predicting no change"}}, "known_limit": "Against measurements of liquid metals on crystals with a gap, this method's works of separation did worse than predicting no change. They are those of ideal, clean faces, and can be many times the measured ones, above all on diamond, SiC and nitrides. Our DFT code often warns that a k-mesh, which is shifted off Γ, lacks the crystal's symmetry. For 107 bulk crystals with that warning, the HSE06 gaps were within 0.1 eV of VASP's. Its effect on the slabs is untested.", "warnings": ["Nothing tests how far the two crystals would react in time, or whether this interface could be grown. Other faces, endings or oxygen contents can give very different values."], "caution": "Some of these results are doubtful; see the notes after them.", "substrate": {"formula": "CdS", "space_group": "F-43m", "lattice_lengths_A": [5.862, 5.862, 5.862], "face": "(100)", "cells_in_the_ending": 2, "outer_planes_before_relaxing": "S, Cd₂ at 1.5 Å, S₂ at 2.9 Å", "on_the_relaxed_bare_face": "each element's outermost atom lies at a depth of 0.0 Å for S and 1.7 Å for Cd", "hse06_gap_eV": 2.11, "r2scan_rvv10_gap_without_spin_orbit_coupling_eV": 1.5, "spin_orbit_coupling_included": true, "bare_ionisation_energy_eV": 7.82, "bare_electron_affinity_eV": 5.71}, "film": {"formula": "CoGe2", "space_group": "Cmce", "lattice_lengths_A": [10.748, 5.582, 5.584], "face": "(110)", "cells_in_the_ending": 1, "outer_planes_before_relaxing": "Co, Ge₂ at 0.6 Å, CoGe at 1.3 Å, CoGe at 2.4 Å", "on_the_relaxed_bare_face": "each element's outermost atom lies at a depth of 0.0 Å for Ge and 1.0 Å for Co", "note": "The lattice lengths are the unstrained crystal's, and the bare levels the strained film's.", "bare_work_function_eV": 4.73}, "fit": "1 cell of CoGe₂(110) on 2 of CdS(100), with [1-10] along [001], in 34.4 Å² and 62 atoms; the film is strained by +5.0% and −3.2% in the plane and −0.2% along its normal", "values": {"electron_barrier_eV": 0.55, "hole_barrier_eV": 1.56, "work_of_separation_J_per_m2": 1.5, "shortest_distance_across_A": 2.25, "interface_dipole_eV": -1.53}, "standard_errors": {}, "definitions": {"electron_barrier_eV": "The substrate's conduction edge less the Fermi level.", "hole_barrier_eV": "The Fermi level less the substrate's valence edge.", "work_of_separation_J_per_m2": "The energy to part the interface into two relaxed slabs, with the film still strained.", "shortest_distance_across_A": "The shortest distance between an atom of the substrate and one of the film.", "interface_dipole_eV": "How far joining raises the film's levels against the substrate's, from where a common vacuum level puts them."}, "search": ["the learned potential PET-MAD, with D3's dispersion, relaxed 96 placings of 6 pairs of endings, and has a work of separation of 1.86 J/m² for this one", "CdS(100) is made neutral by a partly filled outer plane, and ends, before relaxing and in 2 cells of its face, in S, Cd₂ at 1.5 Å, S₂ at 2.9 Å", "CoGe₂ ends, before relaxing and in one cell of its face, in Co, Ge₂ at 0.6 Å, CoGe at 1.3 Å, CoGe at 2.4 Å"], "other_endings": ["in the same DFT with CoGe₂ ending in CoGe, Ge₂ at 0.8 Å, CoGe at 1.5 Å, CoGe at 2.6 Å, which ranks 0.16 J/m² behind: electron barrier 1.04 eV, hole barrier 1.07 eV, dipole −2.11 eV and work of separation 1.56 J/m², with a bare work function of 4.64 eV for CoGe₂ and Ge–S nearest across (its joined cell's furthest atom, of S, moved 0.72 Å; less sure, for a field in a slab)", "in the same DFT with CdS ending in Cd, S₂ at 1.5 Å, Cd₂ at 2.9 Å, which ranks 0.17 J/m² behind: electron barrier 0.37 eV, hole barrier 1.74 eV, dipole +0.26 eV and work of separation 1.03 J/m², with a bare ionisation energy of 6.21 eV for CdS and Co–S nearest across (its joined cell's furthest atom, of Cd, moved 0.33 Å; less sure, for a rearranged bare slab)"], "bonding": "shortest distance across 2.25 Å (Co–S, the film's atom first); contacts within 1.17 times their covalent radii and 0.7 Å of both atoms' shortest: Co–S 5.8 per nm² at 2.25–2.33 Å, Co–Cd 5.8 per nm² at 2.59–2.62 Å, Ge–S 2.9 per nm² at 2.60 Å, Ge–Cd 2.9 per nm² at 2.84 Å", "structure": {"cell_A": [[4.145, 4.145, 0.0], [-4.145, 4.145, 0.0], [0.0, 0.0, 50.4]], "symbols": "S Cd Cd S S Cd Cd S S Cd Cd S S Cd Cd S S Cd Cd S S Cd Cd S S Cd Cd S S Cd Cd S Ge Ge Co Ge Ge Co Ge Ge Co Ge Ge Co Ge Ge Co Ge Ge Co Ge Ge Co Ge Ge Co Ge Ge Co Ge Ge Co", "substrate_atoms": 32, "positions_from_the_learned_potential_A": [[1.97, 4.14, 7.25], [2.1, 2.54, 9.01], [2.1, 5.75, 9.0], [0.01, 2.07, 10.41], [0.02, 6.22, 10.41], [-4.13, 4.14, 11.89], [-0.02, 4.15, 11.88], [2.07, 4.15, 13.34], [-2.07, 4.15, 13.34], [-2.07, 6.22, 14.81], [-2.07, 2.07, 14.81], [-0.0, 2.07, 16.27], [-0.0, 6.22, 16.27], [-4.15, 4.15, 17.74], [0.0, 4.15, 17.74], [2.07, 4.15, 19.2], [-2.07, 4.15, 19.2], [2.07, 2.07, 20.67], [-2.07, 2.07, 20.67], [-0.0, 2.07, 22.13], [-0.0, 6.22, 22.13], [-4.15, 4.15, 23.6], [0.0, 4.15, 23.6], [2.07, 4.15, 25.06], [-2.07, 4.15, 25.06], [-2.08, 6.19, 26.51], [-2.05, 2.1, 26.53], [0.01, 2.02, 28.02], [-0.01, 6.26, 27.96], [3.6, 4.1, 29.48], [0.48, 4.13, 29.28], [-2.24, 2.57, 31.05], [-2.32, 2.5, 43.15], [0.24, 0.39, 42.59], [0.01, 2.67, 42.19], [0.34, 4.97, 41.81], [2.34, 2.94, 41.78], [2.63, 5.25, 41.03], [-1.87, 3.58, 40.92], [0.54, 1.84, 40.02], [-1.17, 5.62, 39.88], [1.15, 5.82, 39.28], [3.24, 3.79, 39.26], [-2.7, 4.03, 38.68], [-0.25, 3.68, 38.48], [-1.97, 6.1, 37.57], [1.8, 4.41, 37.38], [-2.1, 2.6, 36.81], [0.02, 0.51, 36.8], [0.24, 2.85, 36.21], [-0.11, 5.31, 36.06], [2.32, 3.57, 35.12], [0.64, 7.38, 34.87], [-1.19, 3.45, 34.35], [0.86, 1.44, 34.3], [-0.92, 5.8, 33.82], [1.48, 5.39, 33.64], [-0.24, 7.85, 32.54], [-0.65, 2.03, 32.47], [-0.43, 4.43, 31.93], [1.71, 2.19, 31.84], [1.92, 4.53, 31.42]], "relaxed_positions_A": [[1.97, 4.14, 7.25], [2.1, 2.54, 9.01], [2.1, 5.75, 9.0], [0.01, 2.07, 10.41], [0.02, 6.22, 10.41], [-4.13, 4.14, 11.89], [-0.02, 4.15, 11.88], [2.07, 4.15, 13.34], [-2.07, 4.15, 13.34], [-2.07, 6.22, 14.81], [-2.07, 2.07, 14.81], [0.0, 2.07, 16.27], [0.0, 6.22, 16.27], [-4.15, 4.15, 17.74], [0.0, 4.15, 17.74], [2.07, 4.15, 19.2], [-2.07, 4.15, 19.2], [2.07, 2.07, 20.67], [-2.07, 2.07, 20.67], [0.0, 2.07, 22.13], [0.0, 6.22, 22.13], [-4.15, 4.15, 23.6], [0.0, 4.15, 23.6], [2.07, 4.15, 25.06], [-2.07, 4.15, 25.06], [-2.08, 6.19, 26.5], [-2.05, 2.1, 26.53], [0.02, 2.05, 28.0], [-0.01, 6.29, 27.95], [3.58, 4.14, 29.47], [0.5, 4.19, 29.28], [-2.21, 2.7, 31.08], [-2.32, 2.46, 43.2], [0.24, 0.34, 42.64], [0.0, 2.62, 42.24], [0.33, 4.92, 41.86], [2.34, 2.9, 41.83], [2.63, 5.2, 41.09], [-1.87, 3.54, 40.97], [0.54, 1.8, 40.07], [-1.18, 5.58, 39.94], [1.15, 5.78, 39.33], [3.24, 3.74, 39.31], [-2.7, 3.99, 38.73], [-0.25, 3.63, 38.53], [-1.97, 6.05, 37.63], [1.8, 4.37, 37.44], [-2.1, 2.55, 36.86], [0.01, 0.47, 36.85], [0.25, 2.83, 36.26], [-0.13, 5.28, 36.07], [2.3, 3.53, 35.15], [0.59, 7.3, 34.89], [-1.22, 3.42, 34.41], [0.83, 1.37, 34.38], [-0.95, 5.78, 33.7], [1.51, 5.37, 33.67], [-0.19, 7.82, 32.52], [-0.65, 1.94, 32.52], [-0.36, 4.29, 31.99], [1.61, 2.29, 31.97], [1.94, 4.54, 31.44]], "largest_force_eV_per_A": 0.026}, "notes_on_the_results": {"warnings": ["CdS's bare levels, and so the dipole, are those of its partly filled plane, and may be far from a real surface's. So may the line-up, where the crystals hardly bond.", "The joined cell has rearranged, moving an atom of S in CdS by 1.5 Å, and another search could end elsewhere.", "The crystals have begun to react or mix, and the values include that. These atoms have lost at least half of their shortest bonds to their own crystal, and are bonded to the other: 1 S of CdS (from Cd to Co).", "Alone, the slab of CoGe₂ has rearranged, moving an atom of Co by 1.7 Å. Its bare levels are that slab's, and the work is measured against it."]}, "run_times": ["structure search with the learned potential PET-MAD and D3 (62 atoms): 174 s on 16 vCPUs (AMD EPYC).", "r²SCAN+rVV10 potentials and edges of a bulk crystal in our DFT code (2 atoms): 13 s on 16 vCPUs (Intel Xeon).", "HSE06 band edges of a bulk crystal in our DFT code (2 atoms): 7 s on 16 vCPUs (Intel Xeon).", "r²SCAN+rVV10 relaxation of a slab in our DFT code, 7 runs (30 to 62 atoms): 33 to 548 s each on 16 vCPUs (Intel Xeon).", "r²SCAN+rVV10 single point of a slab in our DFT code, 7 runs (30 to 62 atoms): 27 to 269 s each on 16 vCPUs (AMD EPYC, Intel Xeon)."]}